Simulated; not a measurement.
{"series": "Adsorption of SiCl4 on GaN(0001), beyond DFT", "what_changes": "how the surface is ended", "about": "These values are gathered from the members' own records, and the series may have further members that aren't given here. A pair of members is compared in the methods that have both. The methods disagree on it if two put it in opposite orders, each by more than any stated margin, and it's otherwise too close to tell if one is within that margin. Signs are counted likewise. A percentage is null where the mean size is within the margin. Agreement between methods doesn't show that they're right.", "quantities": [{"quantity": "adsorption energy, in eV", "methods_and_checks": ["Plane-wave PAW DFT, with one adsorbate in a periodic slab's cell. A learned potential proposed the poses, r²SCAN+rVV10 relaxed the best, and the other functionals took its lowest structure, which they relaxed again on metals and left as it was elsewhere, so another form may be lower in them. Each value is for the lowest structure found in which the adsorbate stays whole, counted from the clean slab and the free adsorbate, and is negative for binding. A member that reacted in every start, or in effect in its lowest structure, is missing. Reactions weren't searched for and no barrier was calculated, so a member with no remark on a lower product may be only metastable too. Members can also differ in their cell, as each one's coverage shows, and unlike surfaces in their slab's thickness and in how fully they're ended. The methods beyond DFT are single points on r²SCAN+rVV10's structures. The RPA takes the whole slab and PBEsol's orbitals, and rSE adds renormalised single excitations. A CCSD(T)-corrected value is RPA+rSE's on the slab, or failing that r²SCAN+rVV10's, plus CCSD(T)'s difference from it on a capped cluster."], "members": [{"member": "GaN(0001), with NH₂ on three in four of the top Ga atoms and NH₃ on the rest", "note": "1.0 per nm²; no bond to the surface; the search also met a lower product of a reaction, at -1.59 eV in r²SCAN+rVV10; in r²SCAN+rVV10 its class is unchecked against measurements; in RPA+rSE its class is unchecked against measurements", "RPA+rSE": -0.36, "RPA": -0.28, "r²SCAN+rVV10": -0.41, "rev-vdW-DF2": -0.34, "RPBE-D3": -0.37, "HSE06-D3": -0.47, "ωB97M-V": -0.45}, {"member": "GaN(0001), with OH on three in four of the top Ga atoms and H₂O on the rest", "note": "1.0 per nm²; Si bonded to the surface's O at 1.60 Å, hydrogen-bonded, with 1 Si–Cl bond much stretched, with 3 O–H bonds of the slab opened; counted from a metastable form of the clean slab; the search also met a lower product of a reaction, at -1.69 eV in r²SCAN+rVV10; in r²SCAN+rVV10 its class is unchecked against measurements; its own record has a doubt; in RPA+rSE its class is unchecked against measurements; a value beyond DFT has a doubt", "RPA+rSE": -0.53, "RPA": -0.27, "r²SCAN+rVV10": -0.76, "rev-vdW-DF2": -0.61, "RPBE-D3": -0.23, "HSE06-D3": -0.93, "ωB97M-V": -0.56}], "agreement": {"margin": 0.05, "all methods": {"on_each_member's_sign": {"agree": 2, "disagree": 0}, "on_each_pair's_order": {"agree": 0, "disagree": 1}}, "RPA against RPA+rSE": {"on_each_member's_sign": {"agree": 2, "disagree": 0}, "on_each_pair's_order": {"agree": 0, "disagree": 0, "too_close_to_tell": 1}, "mean_difference": 0.17, "mean_absolute_difference_as_percent_of_the_mean_size": 38.2, "mean_absolute_difference_in_changes_between_members_as_percent_of_their_mean_size": 105.9}, "r²SCAN+rVV10 against RPA+rSE": {"on_each_member's_sign": {"agree": 2, "disagree": 0}, "on_each_pair's_order": {"agree": 1, "disagree": 0}, "mean_difference": -0.14, "mean_absolute_difference_as_percent_of_the_mean_size": 31.5, "mean_absolute_difference_in_changes_between_members_as_percent_of_their_mean_size": 105.9}, "rev-vdW-DF2 against RPA+rSE": {"on_each_member's_sign": {"agree": 2, "disagree": 0}, "on_each_pair's_order": {"agree": 1, "disagree": 0}, "mean_difference": -0.03, "mean_absolute_difference_as_percent_of_the_mean_size": 11.2, "mean_absolute_difference_in_changes_between_members_as_percent_of_their_mean_size": 58.8}, "RPBE-D3 against RPA+rSE": {"on_each_member's_sign": {"agree": 2, "disagree": 0}, "on_each_pair's_order": {"agree": 0, "disagree": 1}, "mean_difference": 0.145, "mean_absolute_difference_as_percent_of_the_mean_size": 34.8, "mean_absolute_difference_in_changes_between_members_as_percent_of_their_mean_size": 182.4}, "HSE06-D3 against RPA+rSE": {"on_each_member's_sign": {"agree": 2, "disagree": 0}, "on_each_pair's_order": {"agree": 1, "disagree": 0}, "mean_difference": -0.255, "mean_absolute_difference_as_percent_of_the_mean_size": 57.3, "mean_absolute_difference_in_changes_between_members_as_percent_of_their_mean_size": 170.6}, "ωB97M-V against RPA+rSE": {"on_each_member's_sign": {"agree": 2, "disagree": 0}, "on_each_pair's_order": {"agree": 1, "disagree": 0}, "mean_difference": -0.06, "mean_absolute_difference_as_percent_of_the_mean_size": 13.5, "mean_absolute_difference_in_changes_between_members_as_percent_of_their_mean_size": 35.3}}}]}